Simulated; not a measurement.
{"formula": "Ti4Ru", "space_group": "R-3m", "property": "Bader charges", "method": {"name": "r²SCAN, with Bader's analysis of the density", "program": "our DFT code", "known_error": "In our tests on over 100 crystals, our DFT code's and VASP's mean charges of an element differed by 0.01 e in the median, and by about 0.3 e at most, in perchlorates, where our DFT code's match a calculation with all the electrons."}, "notes": ["Sites are numbered by element in the order of the structure's list, and are given only where an element's atoms differ by 0.05 e or more.", "A Bader charge is not an oxidation state: in a salt it's usually smaller, and in an alloy it also counts how the atoms share the space.", "Our own script averages the atoms' charges, and gives any maximum of the density on a bond between two like atoms of a non-metal or metalloid to those atoms.", "Electrons between the atoms, as in an electride, count as an atom's unless the density has a maximum there."], "structure": {"cell": {"a": 4.46, "c": 13.868}, "sites": [["Ti", "6c", 0, 0, 0.1814], ["Ti", "6c", 0, 0, 0.3974], ["Ru", "3a", 0, 0, 0]], "relaxed_in": "r²SCAN", "starting_structure": "a guess, made by putting other elements into another crystal's structure, and relaxing or resizing it with learned potentials"}, "values": {"mean_charges_e": {"Ti": 0.72, "Ru": -2.87}, "charges_of_unlike_sites_e": {"Ti1": 0.42, "Ti2": 1.01}, "mean_basin_volumes_Å3": {"Ti": 12.9, "Ru": 28.0}}, "ground_state": {"method": "r²SCAN", "program": "our DFT code", "energy_above_hull_meV_per_atom": 0, "magnetic_order": "none"}, "run_times": {"this_property": ["Our DFT code, r²SCAN single point with Bader charges (5 atoms, 11×11×11 k-mesh): 15 s on 4 vCPUs (AMD EPYC)."]}}